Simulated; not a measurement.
{"formula": "Hf3V2Al6", "space_group": "Pmmn", "property": "magnetic ground state among collinear orders", "method": {"name": "r²SCAN", "program": "dft", "known_error": "On metals of V to Ni other than oxides and halides in our tests, it told rightly whether a magnet has a net moment or is an antiferromagnet in 82 of 96, made strong magnets' net moments 14% too large on average, and gave moments to 13 of 22 that have no magnetic order. Its competing phases and elements may have used any of our builds. Put on one zero, their energies agreed within 0.13 meV per atom in nine of ten, but about one magnetic run in fifty ended in another state."}, "notes": ["The moments are spins alone, and a site's is that within a sphere whose radius is about 0.4 of its atom's shortest bond.", "The values with spin–orbit coupling rest on a further run, with no atom moved and the spins started along c. All the others leave it out.", "Plain r²SCAN's moments in the antiferromagnetic metals that we tested were about right where the measured ones are large, but 1 to 2 μB too high where those are about 2 μB or less. Plain r²SCAN also gives moments, small or large, to many metals that have no magnetic order."], "caution": "Some of these results are doubtful; see the notes after them.", "structure": {"origin_choice": 2, "cell": {"a": 5.421, "b": 8.936, "c": 7.812}, "sites": [["Hf", "2a", 0.25, 0.25, 0.2156], ["Hf", "4e", 0.25, 0.5329, 0.6546], ["V", "4c", 0, 0, 0], ["Al", "2a", 0.25, 0.25, 0.8583], ["Al", "2b", 0.25, 0.75, 0.9474], ["Al", "4e", 0.25, 0.5635, 0.2721], ["Al", "4f", 0.0104, 0.25, 0.5399]], "relaxed_in": "r²SCAN", "starting_structure": "a guess, made by putting other elements into another crystal's structure, and relaxing or resizing it with learned potentials"}, "values": {"magnetic_order": "antiferromagnetic", "kind_of_order_is_decided_in_this_method": true, "net_moment_μB_per_formula_unit": 0.0, "site_moments_μB": {"V": [1.46, -1.46]}, "with_spin_orbit": {"sizes_of_spin_moments_μB": {"V": 1.48}}, "without_it_on_the_same_k_points": {"sizes_of_spin_moments_μB": {"V": 1.48}}, "list_of_orders": [{"order": "the ground state's order (spins opposed in all of the V–V pairs at 2.70 Å, none at 4.44 Å and none at 7.80 Å)", "energy_meV_per_magnetic_atom": -77}, {"order": "spins opposed in all of the V–V pairs at 2.70 Å, none at 4.44 Å and all at 7.80 Å", "energy_meV_per_magnetic_atom": -66}, {"order": "spins opposed in all of the V–V pairs at 2.70 Å, half at 4.44 Å and none at 7.80 Å", "energy_meV_per_magnetic_atom": -56}, {"order": "spins opposed in all of the V–V pairs at 2.70 Å, half at 4.44 Å and all at 7.80 Å", "energy_meV_per_magnetic_atom": -43}, {"order": "parallel spins (0.4 μB on V)", "energy_meV_per_magnetic_atom": 0}]}, "ground_state": {"method": "r²SCAN", "program": "dft", "energy_above_hull_meV_per_atom": 69}, "notes_on_the_results": {"notes": ["By their coarse meshes of k-points, the list's energies can be several meV off.", "Spins are opposed in all of the V–V pairs at 2.71 Å. The spins form alternating (100) layers, 2.7 Å apart.", "This is the lowest state found from 23 collinear starts. The list's distances and energies, per V, are from rougher runs with fewer k-points, on the structure relaxed from parallel spins. With the two compared states relaxed and with the full k-points, this state lies 87 meV per V below parallel spins. The list leaves out further states, from −28 up."]}}